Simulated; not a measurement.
{"formula": "LaPd4Cu", "space_group": "P-6m2", "property": "plasma frequency and Fermi velocity", "method": {"name": "r²SCAN", "program": "The DFT code and BoltzTraP2 26.3.1", "known_error": "In our tests on 28 metals, its plasma frequencies missed the measured ones by 13% in the median and were mostly too high, most of all in the magnets Fe and FeSn, at 1.7 and 2.6 times the measured."}, "notes": ["BoltzTraP2 interpolated the bands from 976 irreducible k-points. The sums over the Fermi surface are at 300 K, without spin–orbit coupling. The plasma frequency is Drude's, unscreened. All electrons are taken to have one mean free path λ, which isn't calculated. Correlations that make electrons heavier are left out."], "values": {"plasma_frequency_eV": 3.73, "rms_fermi_velocity_1e5_m_per_s": 4.74, "resistivity_times_mean_free_path_1e-16_ohm_m2": 17.9, "lowest_plasma_frequency_eV": 3.59, "highest_plasma_frequency_eV": 4.0, "resistivity_times_mean_free_path_along_best_axis_1e-16_ohm_m2": 17.1, "resistivity_times_mean_free_path_along_worst_axis_1e-16_ohm_m2": 18.4}, "structure": {"cell": {"a": 5.363, "c": 4.317}, "sites": [["La", "1a", 0, 0, 0], ["Pd", "1c", "1/3", "2/3", 0], ["Pd", "3k", 0.5022, 0.4978, 0.5], ["Cu", "1e", "2/3", "1/3", 0]], "relaxed_in": "r²SCAN", "starting_structure": "a guess, made by putting other elements into another crystal's structure, and relaxing or resizing it with learned potentials"}, "ground_state": {"method": "r²SCAN", "program": "dft", "energy_above_hull_meV_per_atom": 41, "magnetic_order": "none"}, "notes_on_the_results": {"notes": ["The plasma frequency is 3.59 eV in the ab plane and 4.00 along c, with a root mean square of 3.73. On their own k-mesh, these sums have 0.43 states per eV and atom at the Fermi level.", "The resistivity times λ is 18.4 × 10⁻¹⁶ Ω m² in the ab plane and 17.1 along c, with a harmonic mean of 17.9.", "The remaining notes are on the crystal's structure and ground state.", "The crystal lies 41 meV per atom above another structure of this formula, one built by analogy with a form of NdNi₄Cu, in space group Cmmm."]}, "run_times": {"this_property": ["r²SCAN single point with band energies, 5 runs (6 atoms, 576 k-points): from 37 s (bands at 72 k-points) to 67 s (bands at 320 k-points) on 4 vCPUs (Intel Xeon), summing to 4.5 min.", "r²SCAN single point with band energies, 2 runs (6 atoms, 576 k-points): 11 s (bands at 976 k-points) and 23 s (bands at 363 k-points) on 16 vCPUs.", "BoltzTraP2, band interpolation and Boltzmann transport, 4 runs (6 atoms, 6 bands): from 4 s (72 irreducible k-points) to 12 s (976 irreducible k-points) on 4 vCPUs (AMD EPYC), summing to 27 s.", "Together these used 29 vCPU-minutes."]}}